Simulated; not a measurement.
{"capacitor": "A film of tetragonal (P4₂/nmc) HfO₂ (100), 8 cation planes thick, at the polar bulk's lattice, between N-ended TiN(111) electrodes", "model": "It's a periodic stack at 0 K, which starts as one domain with abrupt, coherent interfaces, though the search may move their outermost anions. One slab of the electrode joins the film's top to the next image's bottom, which shorts the capacitor. The cell's area is 78.5 Å², each plane has 6 of the film's cations, and the electrodes are strained onto it. Below, the bulk is a crystal that is held at the film's lattice in the plane, and relaxed across it. Unless a change is named, the film starts stoichiometric, with each face ending in half of a plane of O, one for each outermost cation. The face's indices are those of the fluorite's cube, and the fourfold axis lies in the plane, along the polar bulk's long axis. Polarisation is counted from the cubic fluorite's, with every O kept between its two planes of cations.", "method": "Plane-wave PAW DFT in VASP 6.6.1 at 520 eV, with 2 irreducible k-points, Gaussian smearing of 0.15 eV and no spin. For each face the learned potential PET-MAD proposed structures, from a basin-hopping search of the registry and the outermost atoms' places, at one orientation of the electrode. Where it found several low ones, they were ranked by three DFT steps each, in a film of 6 cation planes whose middle was held as in the bulk. The whole stack's atoms and its third cell vector were then relaxed in r²SCAN+rVV10, with PET-MAD proposing the steps. Every other method is a single point on that structure. A barrier is the distance from the Fermi level to the film's band edge, extrapolated to its outermost cations along the straight line of the electrostatic potential at its middle's atoms, whose slope is the field. In a polar (001) fluorite that line is fitted with a tail from each face, which falls to 31% a plane, so its field is the one that the middle would have without the faces' distortions. r²SCAN+rVV10's edges are those of a crystal that repeats the film's middle, on a Γ-centred mesh and without spin–orbit coupling. Each other method's edges are those, moved by its difference from r²SCAN+rVV10 in the bulk. r²SCAN+rVV10, PBEsol, LDA and RPBE, whose gaps are too small, are each self-consistent in the whole stack, as is TASK, whose gap is wider. The values with HSE06's edges keep r²SCAN+rVV10's potential and Fermi level in the stack. The polarisation is the Berry phase of the crystal that repeats the middle, and the displacement field adds the electrons' response to the film's field, by PBEsol's optical permittivity. A layer's offset is null where it lacks a fifth or more of the bulk's anions. A contact is a pair within 1.2 times the sum of its covalent radii, and isn't a bond where anions lie between two metals.", "known_errors": "These ideal interfaces miss our marks against measured ones, which are rough, oxidised and full of defects. Our 52 barriers with HSE06's edges are a mean of 0.6 eV (28%) off, counting three that we couldn't calculate as wholly wrong, and their changes between electrodes 0.47 eV (94%), with 71% of signs right. In GaN the Fermi level always came out too near the valence band, by up to 1.2 eV. In our own tests, HSE06 in the whole stack differed from its edges alone by a mean of 0.15 eV, and by up to 0.7 (25%). An electrode twice as thick moved two stacks' barriers by up to 0.07 eV (3%), and Quantum ESPRESSO matched VASP's PBEsol barriers to a mean of 0.01 eV (under 1%). These energies have no measured values to be checked against. Faces of nearly the same energy can have very different barriers, and the search can miss a lower one. Between HfO₂, Hf₀.₅Zr₀.₅O₂ and ZrO₂ on one electrode, beyond the usual shift between those films, 30% of the barriers differed by over 0.25 eV (14% of their mean), and the worst by 2.5 eV, which can reverse the change on switching. So such a difference may come from the face that was found, and not from the film or electrode.", "numerical_checks": "The relaxation took 8 DFT points, and left a largest force of 0.029 eV/Å. A single point with spin ended with no moment over 0.05 µB. A finer k-mesh moves PBEsol's barriers by up to 0.028 eV (0.6% of its gap), and the voltage across the film from -0.066 to -0.053 V (by 21%).", "doubts": ["Some of these results are doubtful; see the notes after them."], "the_film's_bulk": {"lattice": "held at the film's in the plane", "atoms_in_its_cell": 12, "that_cell's_r²SCAN+rVV10_edges_A": [5.221, 5.012, 5.038], "angles_deg": [90.0, 90.0, 90.0], "gaps_eV": {"r²SCAN+rVV10": 5.2, "PBEsol": 4.57, "LDA": 4.48, "RPBE": 4.8, "TASK": 6.04, "HSE06": 6.28}, "the_polar_phase's_r²SCAN+rVV10_polarisation_across_the_film_uC_per_cm2": 54.8, "its_PBEsol_optical_permittivity": 5.0}, "the_electrodes": {"crystal": "rock-salt TiN", "face": "N-ended TiN(111)", "r²SCAN+rVV10_bulk_a_b_c_A": [4.222, 4.222, 4.222], "principal_strains_to_fit_the_film_percent": [1.0, 0.7], "atomic_planes": 11, "atoms_in_its_first_plane": {"N": 10}}, "against_the_polar_film": {"about": "Both capacitors have the same atoms and the polar bulk's lattice in the plane, and each has its own lowest interfaces.", "this_film": "It stays tetragonal.", "the_polar_film": "It stays polar, with 127% of the bulk's polarisation across its middle.", "energy_over_the_polar_capacitor_meV_per_formula_unit": {"r²SCAN+rVV10": 136.0, "PBEsol": 113.0, "LDA": 155.0, "RPBE": -7.0, "the_methods_agree_in_sign": "no", "PBEsol_on_a_finer_k-mesh": 113.0}, "the_same_for_the_bulk_crystals_in_that_plane_meV_per_formula_unit": {"r²SCAN+rVV10": 90.0, "PBEsol": 83.0, "LDA": 81.0, "RPBE": 84.0}, "what_the_two_interfaces_and_the_field_add_to_that_difference_J_per_m2": {"r²SCAN+rVV10": 0.45, "PBEsol": 0.29, "LDA": 0.73, "RPBE": -0.89}}, "the_film": {"outcome": "It stays tetragonal.", "between_the_outermost_cation_planes_A": 18.47, "barriers_at_the_bottom_and_top_eV": {"HSE06's edges on r²SCAN+rVV10's line-up": {"for_electrons": [2.28, 2.21], "for_holes": [3.9, 3.97]}, "r²SCAN+rVV10": {"for_electrons": [1.91, 1.84], "for_holes": [3.2, 3.27]}, "PBEsol": {"for_electrons": [1.68, 1.61], "for_holes": [2.8, 2.86]}, "LDA": {"for_electrons": [1.61, 1.55], "for_holes": [2.77, 2.83]}, "RPBE": {"for_electrons": [1.84, 1.77], "for_holes": [2.87, 2.93]}, "TASK": {"for_electrons": [2.33, 2.25], "for_holes": [3.61, 3.69]}, "PBEsol_on_a_finer_k-mesh": {"for_electrons": [1.69, 1.64], "for_holes": [2.78, 2.83]}}, "upward_field_in_the_film_MV_per_cm": {"r²SCAN+rVV10": -0.4, "PBEsol": -0.4, "LDA": -0.3, "RPBE": -0.3, "TASK": -0.4}, "r²SCAN+rVV10_in_the_middle": {"upward_polarisation_of_its_structure_at_no_field_uC_per_cm2": -4.2, "upward_displacement_field_uC_per_cm2": -4.4, "strain_across_the_film_percent": 0.3}, "r²SCAN+rVV10_cation_planes_from_the_bottom": {"height_A": [0.0, 2.97, 5.5, 8.03, 10.55, 13.08, 15.62, 18.47], "cations'_offset_above_their_layer's_anions_A": [null, 0.11, -0.03, -0.02, -0.02, -0.03, -0.08, null], "that_offset_in_the_bulk_A": [0.0, 0.0, 0.0, 0.0, 0.0, 0.0, 0.0, 0.0], "states_at_the_Fermi_level_per_eV_and_cation": [0.016, 8.9e-05, 6.8e-06, 6.9e-07, 5.1e-07, 6.3e-06, 8.3e-05, 0.01], "nearest_phase_of_each_pair_of_neighbouring_layers": ["tetragonal, but distorted", "tetragonal", "tetragonal", "tetragonal", "tetragonal", "tetragonal, but distorted", "tetragonal, but distorted"], "cations'_mean_Bader_charge_e": [2.57, 2.62, 2.67, 2.66, 2.66, 2.66, 2.65, 2.56]}, "r²SCAN+rVV10_interfaces": {"bottom": {"outermost_cations_to_the_electrode's_first_plane_A": 3.2, "that_plane's_buckling_A": 0.3, "outermost_non-metals'_heights_beyond_those_cations_A": {"O": [0.28, 0.36, 0.63, 0.64, 0.76, 0.81]}, "contacts_from_the_film_to_the_electrode": [{"pair": "O–Ti", "per_nm2": 3.8, "shortest_and_mean_A": [1.91, 1.92]}, {"pair": "Hf–N", "per_nm2": 3.8, "shortest_and_mean_A": [2.03, 2.16]}, {"pair": "Hf–Ti", "per_nm2": 14.0, "shortest_and_mean_A": [2.96, 3.46]}], "the_film_is_reconstructed_here": "Its outermost cations lie up to 2.7 Å from the bulk's sites, and its atoms under the outermost cations lie up to 2.3 Å from the bulk's sites.", "Bader_charge_of_the_electrode's_nearer_half_e_per_nm2": -0.04, "outermost_non-metals'_mean_Bader_charges_e": {"O": -1.28}, "search": "PET-MAD relaxed 192 structures, and DFT tried 3. In J/m² over the chosen one they had 0.00, 0.01, 0.12 in r²SCAN+rVV10, roughly, and 0.00, 0.01, 0.07 on PET-MAD."}, "top": {"outermost_cations_to_the_electrode's_first_plane_A": 3.24, "that_plane's_buckling_A": 0.3, "outermost_non-metals'_heights_beyond_those_cations_A": {"O": [0.75, 0.75, 0.78, 0.83, 0.9, 0.91]}, "contacts_from_the_film_to_the_electrode": [{"pair": "O–Ti", "per_nm2": 7.6, "shortest_and_mean_A": [1.93, 2.21]}, {"pair": "Hf–N", "per_nm2": 3.8, "shortest_and_mean_A": [2.02, 2.15]}, {"pair": "Hf–Ti", "per_nm2": 14.0, "shortest_and_mean_A": [3.0, 3.45]}], "the_film_is_reconstructed_here": "Its outermost cations lie up to 2.6 Å from the bulk's sites, and its atoms under the outermost cations lie up to 2.2 Å from the bulk's sites.", "Bader_charge_of_the_electrode's_nearer_half_e_per_nm2": 0.46, "outermost_non-metals'_mean_Bader_charges_e": {"O": -1.29}, "search": "PET-MAD relaxed 192 structures, and DFT tried 3. In J/m² over the chosen one they had 0.00, 0.04, 0.04 in r²SCAN+rVV10, roughly, and 0.00, 0.04, 0.06 on PET-MAD."}}, "r²SCAN+rVV10_structure": {"formula": "O96Hf48N60Ti50", "cell_A": [[5.221, 0.0, 0.0], [0.0, 15.035, 0.0], [-2.312, 7.523, 36.762]], "only_these_atoms_are_printed": "those from 0.7 Å inside the outermost cations' planes to 3.7 Å outside", "atoms_x_y_z_A": "N 2.94 3.12 -3.35; N 2.85 0.07 -3.29; N 0.36 7.76 -3.29; N 0.36 1.53 -3.24; N 2.96 9.09 -3.24; N 2.90 6.18 -3.19; N 0.36 4.62 -3.19; N 0.23 10.69 -3.11; N 0.36 13.78 -3.09; N 2.83 12.12 -3.06; Ti 4.71 6.21 -2.68; Ti 1.99 10.51 -2.51; Ti 4.61 12.23 -2.49; Hf 1.46 0.25 -1.83; O 2.41 1.65 -0.81; O 4.88 6.31 -0.76; O 4.33 11.85 -0.64; O 1.70 10.66 -0.63; O 1.76 13.79 -0.54; O 2.52 5.00 -0.36; O 4.01 8.73 -0.28; O 5.03 3.31 -0.20; Hf 3.16 2.99 0.26; Hf 0.66 4.96 0.34; Hf 5.17 10.19 0.39; Hf 2.59 12.36 0.41; Hf 3.31 6.99 0.43; Hf 3.01 15.01 17.95; Hf 2.08 5.19 17.95; Hf 2.32 10.29 18.04; Hf 4.97 2.55 18.10; Hf 0.51 13.13 18.45; O 3.60 9.10 18.91; O 0.71 4.05 19.21; O 1.49 14.66 19.21; O 3.91 1.28 19.25; O 1.86 11.79 19.30; O 2.75 6.27 19.37; O 3.94 13.56 19.38; Hf 3.80 7.66 20.31; Ti 3.09 12.25 20.89; Ti 3.24 0.21 20.94; Ti 0.62 4.56 21.08; N 4.93 6.25 21.48; N 4.95 12.14 21.60; N 2.32 13.68 21.69; N 4.90 9.05 21.71; N 2.30 1.64 21.71; N 2.33 10.65 21.73; N 4.92 3.09 21.75; N 4.92 0.12 21.77; N 2.36 4.61 21.78; N 2.42 7.66 21.79"}}, "notes_on_the_results": {"doubts": ["In this stack, the bottom electrode's plane 2, counted from the film, rearranged, with atoms 0.7 Å (rms) from its crystal's sites.", "In this stack, the top electrode's plane 2, counted from the film, rearranged, with atoms 0.8 Å (rms) from its crystal's sites.", "In the capacitor that it's compared with, the bottom electrode's planes 1 and 2, counted from the film, rearranged, with atoms up to 0.9 Å (rms) from its crystal's sites."]}, "run_times": ["r²SCAN+rVV10 relaxation of the film's bulk crystal in VASP, 2 runs (12 atoms): 265 to 678 s each on 32 vCPUs (AMD EPYC).", "r²SCAN+rVV10, PBEsol, LDA, RPBE, TASK band edges of the film's bulk crystal in VASP, 2 runs (12 atoms): 100 to 105 s each on 32 vCPUs (AMD EPYC).", "HSE06 band edges of the film's bulk crystal in VASP, 2 runs (12 atoms): 1,671 to 2,167 s each on 32 vCPUs (AMD EPYC).", "r²SCAN+rVV10 Berry phases and PBEsol optical permittivity of the film's bulk crystal in VASP (12 atoms): 1,045 s on 32 vCPUs (AMD EPYC).", "r²SCAN+rVV10 relaxation of an electrode's bulk crystal in VASP (8 atoms): 752 s on 16 vCPUs (AMD EPYC).", "search for an interface's structure with the learned potential PET-MAD, 4 runs (182 atoms): 1,098 to 1,379 s each on 32 vCPUs (AMD EPYC, Intel Xeon).", "first relaxation of a capacitor with the learned potential PET-MAD, 14 runs (218 to 254 atoms): 21 to 48 s each on 8 vCPUs (AMD EPYC, Intel Xeon).", "r²SCAN+rVV10 relaxation of a capacitor in VASP, with steps from PET-MAD, 16 runs (218 to 254 atoms): 4,201 to 15,893 s each on 32 vCPUs (AMD EPYC, Intel Xeon).", "r²SCAN+rVV10 single point of a capacitor in VASP, with Bader charges by critic2, 2 runs (254 atoms): 3,805 to 4,231 s each on 32 vCPUs (AMD EPYC).", "PBEsol, LDA, RPBE single points of a capacitor in VASP, 2 runs (254 atoms): 4,520 to 5,689 s each on 32 vCPUs (AMD EPYC, Intel Xeon).", "PBEsol single point of a capacitor in VASP, 2 runs (254 atoms): 8,472 to 9,291 s each on 32 vCPUs (AMD EPYC).", "r²SCAN+rVV10 single point of a capacitor with spin in VASP, 2 runs (254 atoms): 5,685 to 6,610 s each on 32 vCPUs (Intel Xeon).", "TASK single point of a capacitor in VASP, 2 runs (254 atoms): 4,162 to 4,502 s each on 32 vCPUs (AMD EPYC).", "r²SCAN+rVV10 band edges and Berry phase of a crystal that repeats the film's middle in VASP, 2 runs (12 atoms): 90 to 102 s each on 32 vCPUs (AMD EPYC, Intel Xeon)."]}